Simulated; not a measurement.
{"material": "Fm-3m PbTe(110) on P-4m2 InGaP₂(112) [zincblende (110)]", "family": "junctions of semiconductors and insulators", "design": {"substrate": "InGaP2", "film": "PbTe", "fit": 1}, "method": "One abrupt interface between two stoichiometric slabs in vacuum, at 0 K, with the film strained to the substrate. Indices are on the axes of each space group's standard setting. Each crystal was relaxed beforehand in r²SCAN+rVV10 in VASP. The learned potential PET-MAD ranked its faces and endings, and with D3 chose the arrangement, and but for magnetic metals and some other magnets set the film's thinning and inner displacements and each slab's far face, which DFT holds as they are. r²SCAN+rVV10 in our DFT code (PAW, 480 eV, dipole correction) relaxed up to 6 Å on each side of the interface, and the same atoms of each slab alone, for up to three pairs of endings. The values are those of the pair with the highest work of separation less the cost of its two cuts, which is the potential's less what the bare slabs gain in DFT. Band edges are those of the unstrained bulk crystals in HSE06, plus any spin–orbit shift, lined up by the atoms' potentials in each slab's middle, and followed to the interface along any field there. The spin–orbit shifts of PbTe are HSE06's own, on that build. They're how far the whole zone's edges move, against the mean potential, when the coupling is turned on. The spin–orbit shifts of InGaP₂ are from r²SCAN in VASP.", "check_against_measurements": {"summary": "The valence offsets were compared with published measurements on 103 pairs, whatever face was measured, and the conduction offsets on 40, many of them derived from measured gaps. They were 0.91 and 0.93 eV off (root mean square). Half of the valence offsets were within 0.38 eV, but 19 missed by over 1 eV, and the worst by 3.9 eV. Sorted afterwards, those with a face that is said to be made neutral by a partly filled plane, or with a warning of a field, did no better than predicting no change, and those with a gap of over 6 eV were about 1.2 eV off. The work and the dipole are unchecked. About a fifth of the library was added after this comparison: most of its magnets, ordered alloys and semimetals, every crystal of over 24 atoms, and those with Pr, Nd or a noble gas.", "properties": {"valence offset": {"bar": "missed, with a mean error in a change of 0.92 eV, against a bar of 0.35 and 1.76 for predicting no change", "least_change_taken_as_resolved": "0.95 eV"}, "conduction offset": {"bar": "missed, with a mean error in a change of 0.70 eV, against a bar of 0.35 and 1.42 for predicting no change", "least_change_taken_as_resolved": "0.95 eV"}}}, "known_limit": "Our DFT code often warns that a k-mesh, which is shifted off Γ, lacks the crystal's symmetry. For 107 bulk crystals with that warning, the HSE06 gaps were within 0.1 eV of VASP's. Its effect on the slabs is untested.", "warnings": ["InGaP₂ is a small ordered cell, which stands for a crystal whose mixed atoms are usually disordered. Its gap and band edges may differ from a random one's by a few tenths of an eV.", "Nothing tests how far the two crystals would react in time, or whether this interface could be grown. Other faces, endings or oxygen contents can give very different values."], "caution": "Some of these results are doubtful; see the notes after them.", "substrate": {"formula": "InGaP2", "space_group": "P-4m2", "lattice_lengths_A": [3.985, 3.985, 5.709], "face": "(112)", "cells_in_the_ending": 1, "outer_planes_before_relaxing": "InGaP₂, InGaP₂ at 2.1 Å", "on_the_relaxed_bare_face": "each element's outermost atom lies at a depth of 0.0 Å for P, 0.7 Å for In and 0.8 Å for Ga", "hse06_gap_eV": 1.78, "r2scan_rvv10_gap_without_spin_orbit_coupling_eV": 1.39, "spin_orbit_coupling_included": true, "bare_ionisation_energy_eV": 5.57, "bare_electron_affinity_eV": 3.79}, "film": {"formula": "PbTe", "space_group": "Fm-3m", "lattice_lengths_A": [6.508, 6.508, 6.508], "face": "(110)", "cells_in_the_ending": 1, "outer_planes_before_relaxing": "PbTe, PbTe at 2.3 Å", "on_the_relaxed_bare_face": "each element's outermost atom lies at a depth of 0.0 Å for Te and 0.2 Å for Pb", "note": "The lattice lengths are the unstrained crystal's, and the bare levels the strained film's.", "hse06_gap_eV": 0.2, "r2scan_rvv10_gap_without_spin_orbit_coupling_eV": 1.03, "spin_orbit_coupling_included": true, "bare_ionisation_energy_eV": 4.76, "bare_electron_affinity_eV": 4.56}, "fit": "3 cells of PbTe(110) on 2 of InGaP₂(112), with [1-1-2] along [11-1], in 90.4 Å² and 148 atoms; the film is strained by +0.7% and +0.0% in the plane and −0.1% along its normal", "values": {"valence_offset_eV": 0.14, "conduction_offset_eV": -1.44, "work_of_separation_J_per_m2": 0.49, "shortest_distance_across_A": 2.5, "interface_dipole_eV": -0.67, "alignment": "between types I and II, as the two valence edges are nearly level"}, "standard_errors": {}, "definitions": {"valence_offset_eV": "The film's valence edge less the substrate's.", "conduction_offset_eV": "The film's conduction edge less the substrate's.", "work_of_separation_J_per_m2": "The energy to part the interface into two relaxed slabs, with the film still strained.", "shortest_distance_across_A": "The shortest distance between an atom of the substrate and one of the film.", "interface_dipole_eV": "How far joining raises the film's levels against the substrate's, from where a common vacuum level puts them."}, "search": ["the learned potential PET-MAD, with D3's dispersion, relaxed 32 placings, and has a work of separation of 0.49 J/m² for this one", "InGaP₂ ends, before relaxing and in one cell of its face, in InGaP₂, InGaP₂ at 2.1 Å", "PbTe ends, before relaxing and in one cell of its face, in PbTe, PbTe at 2.3 Å", "InGaP₂'s indices are on its ordered cell's axes, and its (112) is the (110) face of its parent zincblende"], "other_endings": [], "bonding": "shortest distance across 2.50 Å (Te–P, the film's atom first); contacts within 1.17 times their covalent radii and 0.7 Å of both atoms' shortest: Te–P 1.1 per nm² at 2.50 Å, Pb–P 1.1 per nm² at 2.73 Å, Te–Ga 1.1 per nm² at 2.87 Å, Te–In 1.1 per nm² at 2.88 Å, Pb–In 1.1 per nm² at 2.99 Å", "structure": {"cell_A": [[0.0, 8.022, 0.0], [-11.27, 0.0, 0.0], [0.0, 0.0, 57.6]], "symbols": "P In Ga P P In Ga P P In Ga P P In Ga P P In Ga P P In Ga P P In Ga P P In Ga P P In Ga P P In Ga P P In Ga P P In Ga P P In Ga P P In Ga P P In Ga P P In Ga P P In Ga P P In Ga P P In Ga P P In Ga P P In Ga P P In Ga P Pb Te Pb Te Pb Te Pb Te Pb Te Pb Te Pb Te Pb Te Pb Te Pb Te Pb Te Pb Te Pb Te Pb Te Pb Te Pb Te Pb Te Pb Te Pb Te Pb Te Pb Te Pb Te Pb Te Pb Te Pb Te Pb Te Pb Te Pb Te Pb Te Pb Te", "substrate_atoms": 88, "positions_from_the_learned_potential_A": [[-1.46, 1.66, 7.03], [-6.01, 3.82, 7.7], [-6.04, 7.75, 7.76], [-1.68, 5.89, 7.19], [-4.23, 7.71, 9.25], [-2.82, 1.78, 9.21], [-2.83, 5.79, 9.29], [-4.22, 3.87, 9.43], [-1.42, 5.73, 11.23], [-5.65, 7.84, 11.36], [-5.65, 3.8, 11.35], [-1.45, 1.89, 11.38], [-4.23, 3.74, 13.25], [-2.82, 5.83, 13.33], [-2.82, 1.82, 13.33], [-4.23, 7.92, 13.42], [-1.41, 1.76, 15.25], [-5.64, 3.85, 15.34], [-5.64, 7.86, 15.34], [-1.41, 5.95, 15.42], [-4.23, 7.8, 17.26], [-2.82, 1.87, 17.34], [-2.82, 5.89, 17.34], [-4.23, 3.97, 17.43], [-1.41, 5.83, 19.26], [-5.64, 7.92, 19.35], [-5.64, 3.91, 19.35], [-1.41, 1.99, 19.43], [-4.23, 3.85, 21.27], [-2.82, 5.94, 21.35], [-2.82, 1.93, 21.35], [-4.23, 0.01, 21.44], [-1.45, 1.85, 23.32], [-5.59, 3.93, 23.39], [-5.64, 7.97, 23.34], [-1.41, 6.03, 23.45], [-4.26, 7.86, 25.29], [-2.86, 1.91, 25.46], [-2.81, 6.01, 25.37], [-4.18, 4.07, 25.52], [-1.64, 5.93, 27.48], [-5.69, 7.79, 27.39], [-5.93, 4.11, 27.13], [-1.1, 2.01, 27.43], [-7.09, 1.66, 7.03], [-0.38, 3.82, 7.7], [-0.4, 7.75, 7.76], [-7.32, 5.89, 7.19], [-9.87, 7.71, 9.25], [-8.45, 1.78, 9.21], [-8.46, 5.79, 9.29], [-9.86, 3.87, 9.43], [-7.05, 5.73, 11.23], [-0.02, 7.84, 11.36], [-0.02, 3.8, 11.35], [-7.09, 1.89, 11.38], [-9.86, 3.74, 13.25], [-8.45, 5.83, 13.33], [-8.45, 1.82, 13.33], [-9.86, 7.92, 13.42], [-7.04, 1.76, 15.25], [-0.0, 3.85, 15.34], [-0.0, 7.86, 15.34], [-7.04, 5.95, 15.42], [-9.86, 7.8, 17.26], [-8.45, 1.87, 17.34], [-8.45, 5.89, 17.34], [-9.86, 3.97, 17.43], [-7.04, 5.83, 19.26], [-0.0, 7.92, 19.35], [-0.0, 3.91, 19.35], [-7.04, 1.99, 19.43], [-9.86, 3.85, 21.27], [-8.45, 5.94, 21.35], [-8.45, 1.93, 21.35], [-9.86, 0.01, 21.44], [-7.05, 1.87, 23.28], [-0.03, 3.92, 23.32], [-0.03, 7.96, 23.33], [-6.99, 6.03, 23.4], [-9.87, 7.86, 25.22], [-8.48, 1.92, 25.37], [-8.38, 6.02, 25.3], [-9.83, 4.08, 25.38], [-7.38, 5.89, 27.37], [-11.13, 7.76, 27.37], [-0.21, 4.14, 26.99], [-6.93, 2.01, 27.33], [-11.13, 0.61, 50.4], [-9.26, 3.27, 50.57], [-11.13, 4.61, 48.48], [-9.26, 7.28, 48.36], [-11.14, 0.6, 45.93], [-9.26, 3.27, 45.93], [-7.38, 1.93, 43.63], [-9.26, 7.28, 43.63], [-11.14, 0.6, 41.33], [-1.74, 5.94, 41.33], [-11.14, 4.61, 39.04], [-9.26, 7.28, 39.04], [-11.14, 0.6, 36.74], [-9.26, 3.27, 36.74], [-11.14, 4.61, 34.44], [-9.26, 7.28, 34.44], [-11.16, 0.6, 32.04], [-1.68, 5.88, 32.15], [-11.12, 4.68, 30.06], [-9.5, 7.44, 29.73], [-3.61, 3.29, 50.4], [-1.75, 5.94, 50.57], [-3.62, 7.28, 48.48], [-1.74, 1.93, 48.36], [-3.62, 3.27, 45.93], [-1.74, 5.94, 45.93], [-11.14, 4.61, 43.63], [-1.74, 1.93, 43.63], [-3.62, 3.27, 41.33], [-5.5, 0.6, 41.33], [-3.62, 7.28, 39.04], [-1.74, 1.93, 39.04], [-3.62, 3.27, 36.74], [-1.74, 5.94, 36.74], [-3.62, 7.28, 34.44], [-1.74, 1.93, 34.44], [-3.65, 3.31, 32.19], [-5.36, 0.48, 32.07], [-3.69, 7.15, 29.58], [-1.88, 1.99, 29.83], [-7.37, 5.96, 50.4], [-5.5, 0.59, 50.57], [-7.38, 1.93, 48.48], [-5.5, 4.61, 48.36], [-7.38, 5.94, 45.93], [-5.5, 0.6, 45.93], [-3.62, 7.28, 43.63], [-5.5, 4.61, 43.63], [-7.38, 5.94, 41.33], [-9.26, 3.27, 41.33], [-7.38, 1.93, 39.04], [-5.5, 4.61, 39.04], [-7.38, 5.94, 36.74], [-5.5, 0.6, 36.74], [-7.38, 1.93, 34.44], [-5.5, 4.61, 34.44], [-7.27, 5.92, 32.04], [-9.34, 3.33, 32.16], [-7.38, 1.92, 30.01], [-5.35, 4.48, 29.92]], "relaxed_positions_A": [[-1.46, 1.66, 7.03], [-6.01, 3.82, 7.7], [-6.04, 7.75, 7.76], [-1.68, 5.89, 7.19], [-4.23, 7.71, 9.25], [-2.82, 1.78, 9.21], [-2.83, 5.79, 9.29], [-4.22, 3.87, 9.43], [-1.42, 5.73, 11.23], [-5.65, 7.84, 11.36], [-5.65, 3.8, 11.35], [-1.45, 1.89, 11.38], [-4.23, 3.74, 13.25], [-2.82, 5.83, 13.33], [-2.82, 1.82, 13.33], [-4.23, 7.92, 13.42], [-1.41, 1.76, 15.25], [-5.64, 3.85, 15.34], [-5.64, 7.86, 15.34], [-1.41, 5.95, 15.42], [-4.23, 7.8, 17.26], [-2.82, 1.87, 17.34], [-2.82, 5.89, 17.34], [-4.23, 3.97, 17.43], [-1.41, 5.83, 19.26], [-5.64, 7.92, 19.35], [-5.64, 3.91, 19.35], [-1.41, 1.99, 19.43], [-4.23, 3.85, 21.27], [-2.82, 5.94, 21.35], [-2.82, 1.93, 21.35], [-4.23, 0.01, 21.44], [-1.47, 1.85, 23.33], [-5.58, 3.92, 23.41], [-5.62, 7.98, 23.36], [-1.42, 6.04, 23.45], [-4.3, 7.86, 25.34], [-2.87, 1.9, 25.49], [-2.82, 6.03, 25.38], [-4.18, 4.07, 25.55], [-1.63, 5.92, 27.49], [-5.67, 7.78, 27.53], [-5.96, 4.12, 27.14], [-1.07, 1.99, 27.44], [-7.09, 1.66, 7.03], [-0.38, 3.82, 7.7], [-0.4, 7.75, 7.76], [-7.32, 5.89, 7.19], [-9.87, 7.71, 9.25], [-8.45, 1.78, 9.21], [-8.46, 5.79, 9.29], [-9.86, 3.87, 9.43], [-7.05, 5.73, 11.23], [-0.02, 7.84, 11.36], [-0.02, 3.8, 11.35], [-7.09, 1.89, 11.38], [-9.86, 3.74, 13.25], [-8.45, 5.83, 13.33], [-8.45, 1.82, 13.33], [-9.86, 7.92, 13.42], [-7.04, 1.76, 15.25], [0.0, 3.85, 15.34], [0.0, 7.86, 15.34], [-7.04, 5.95, 15.42], [-9.86, 7.8, 17.26], [-8.45, 1.87, 17.34], [-8.45, 5.89, 17.34], [-9.86, 3.97, 17.43], [-7.04, 5.83, 19.26], [0.0, 7.92, 19.35], [0.0, 3.91, 19.35], [-7.04, 1.99, 19.43], [-9.86, 3.85, 21.27], [-8.45, 5.94, 21.35], [-8.45, 1.93, 21.35], [-9.86, 0.01, 21.44], [-7.06, 1.86, 23.28], [-0.05, 3.93, 23.31], [-0.04, 7.97, 23.33], [-6.98, 6.03, 23.39], [-9.87, 7.86, 25.21], [-8.49, 1.93, 25.38], [-8.37, 6.03, 25.29], [-9.82, 4.1, 25.35], [-7.4, 5.9, 27.37], [-11.11, 7.73, 27.39], [-0.25, 4.15, 26.9], [-6.95, 2.01, 27.34], [-11.08, 0.63, 50.41], [-9.21, 3.28, 50.58], [-11.08, 4.62, 48.49], [-9.21, 7.29, 48.37], [-11.08, 0.61, 45.94], [-9.21, 3.28, 45.94], [-7.33, 1.95, 43.64], [-9.21, 7.3, 43.64], [-11.08, 0.61, 41.34], [-1.69, 5.96, 41.34], [-11.08, 4.62, 39.05], [-9.21, 7.3, 39.05], [-11.08, 0.61, 36.75], [-9.21, 3.28, 36.75], [-11.08, 4.62, 34.45], [-9.21, 7.3, 34.45], [-11.15, 0.61, 32.04], [-1.62, 5.89, 32.22], [-11.14, 4.66, 30.11], [-9.48, 7.45, 29.75], [-3.56, 3.3, 50.41], [-1.69, 5.96, 50.58], [-3.57, 7.3, 48.49], [-1.69, 1.95, 48.37], [-3.57, 3.28, 45.94], [-1.69, 5.96, 45.94], [-11.08, 4.62, 43.64], [-1.69, 1.95, 43.64], [-3.57, 3.28, 41.34], [-5.45, 0.61, 41.34], [-3.57, 7.3, 39.05], [-1.69, 1.95, 39.05], [-3.57, 3.28, 36.75], [-1.69, 5.96, 36.75], [-3.57, 7.3, 34.45], [-1.69, 1.95, 34.45], [-3.66, 3.33, 32.21], [-5.33, 0.51, 32.15], [-3.68, 7.16, 29.68], [-1.88, 2.02, 29.81], [-7.32, 5.97, 50.41], [-5.45, 0.61, 50.58], [-7.33, 1.95, 48.49], [-5.45, 4.62, 48.37], [-7.33, 5.96, 45.94], [-5.45, 0.61, 45.94], [-3.57, 7.3, 43.64], [-5.45, 4.62, 43.64], [-7.33, 5.96, 41.34], [-9.21, 3.28, 41.34], [-7.33, 1.95, 39.05], [-5.45, 4.62, 39.05], [-7.33, 5.96, 36.75], [-5.45, 0.61, 36.75], [-7.33, 1.95, 34.45], [-5.45, 4.62, 34.45], [-7.26, 5.93, 32.08], [-9.27, 3.34, 32.16], [-7.34, 1.91, 30.04], [-5.35, 4.5, 29.93]], "largest_force_eV_per_A": 0.043}, "notes_on_the_results": {"warnings": ["Spin–orbit coupling may close or invert PbTe's gap, so its edges may be out by a few tenths of an eV.", "The comparison with measurements had no search of the whole zone, and took every spin–orbit shift from r²SCAN, so it doesn't test how the edges of PbTe are found here."]}, "run_times": ["structure search with the learned potential PET-MAD and D3 (148 atoms): 397 s on 16 vCPUs (Intel Xeon).", "r²SCAN+rVV10 potentials and edges of a bulk crystal in our DFT code, 2 runs (2 to 4 atoms): 5 to 8 s each on 16 vCPUs (AMD EPYC, Intel Xeon).", "HSE06 band edges of a bulk crystal in our DFT code, 2 runs (2 to 4 atoms): 7 to 8 s each on 16 vCPUs (AMD EPYC).", "r²SCAN+rVV10 relaxation of a slab in our DFT code, 3 runs (60 to 148 atoms): 57 to 464 s each on 16 vCPUs (AMD EPYC, Intel Xeon).", "r²SCAN+rVV10 single point of a slab in our DFT code, 3 runs (60 to 148 atoms): 38 to 334 s each on 16 vCPUs (AMD EPYC, Intel Xeon).", "HSE06 band edges of InGaP₂, at listed points and over the zone, in our DFT code (4 atoms): 10 s on 16 vCPUs (Intel Xeon).", "HSE06 band edges of PbTe, at listed points and over the zone, in our DFT code (2 atoms): 8 s on 16 vCPUs (AMD EPYC).", "HSE06 band edges of PbTe over the zone, without and with spin–orbit coupling, each started from r²SCAN, in our DFT code (2 atoms): 23 s on 16 vCPUs (Intel Xeon)."]}